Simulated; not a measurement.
{"film": "amorphous In–Ga oxide (In:Ga = 1:1)", "defect": "one H in an oxygen vacancy", "series": "Single H atoms in oxygen vacancies in amorphous In–Ga oxide (In:Ga = 1:1), from site to site", "method": "Plane-wave PAW DFT in our DFT code, at the one k-point (¼, ¼, ¼) and at the film's own fixed lattice. r²SCAN found the structures, with the middle of a smooth cutoff at 330 eV in the searches and then at 540 eV. HSE06, DD-PBE0 and HISS are single points at those structures, at 510 eV. DD-PBE0 has 1/ε∞ = 0.275 of exact exchange, by the film's calculated ε∞, and HISS is a double range-separated hybrid. An even number of electrons was relaxed without spin, and then tested for a lower magnetic state in r²SCAN, but in the hybrids only at saddles with a narrow gap. \"HSE06, relaxed\" is no single point, but has each structure converged again in HSE06. At each charge DFT relaxed starting structures about the site, and for a full shell that stayed there a learned potential proposed more. The lowest form at the site was taken, which needn't be the lowest in the cell. Where hops were searched, it then settled, step by step, into any lower minimum that it reaches with its electrons kept, either over less than 0.2 eV or, if that minimum is no hop away, by a way no higher than its lowest hop. Values are for the settled form unless they say otherwise. Only forms with the H on metal were searched, and a hydroxyl beside trapped electrons may lie lower. Further electrons count as the defect's if a metal within 4.2 Å of the H has a good share of them, so their trap may be a new bond beside it. Some starts at −1 moved metals or an O by 1 to 3 Å to make room for one, and how fast such a form arises is unknown. The learned potential followed up only the first round of those starts, and only where that gave a new or lower form. A hop moves an O or H by over 1.5 Å to another site, or changes what an H is bonded to. It keeps any trapped electrons at every minimum and saddle on its way, and in r²SCAN has a barrier back of at least 0.15 eV. Its barrier is r²SCAN's highest saddle over the start, with no zero-point energy or correction for images. Where it has several, those within 0.1 eV of that one were tested too, and some lower ones, as where its prefactor is large. Its rate adds the waiting time over any of them that lengthens the wait by a quarter or more in some method. An untested one may still be the slowest. A rate is along that one way, and counts no time in any minimum but the start. A hop's end may fall further. A single hop may be undone, so these aren't the activation energies of diffusion. Climbing-image nudged elastic bands (NEBs) ran towards the likeliest neighbouring minima. A saddle was sought at each hump, and any that converged was relaxed down both sides, until saddles, or NEBs with no hump, joined the two ends, or a few rounds had run. The lowest hops found are given, with each sort of end in turn. Rates are from harmonic transition-state theory with quantum modes and no thermal expansion, times Skodje and Truhlar's tunnelling factor for a parabolic barrier. A prefactor is one saddle's rate divided by exp(−barrier/kT), so it includes the zero-point energy, which the barrier leaves out. Every method's rate has r²SCAN's prefactor, in which any other mode within 15 cm⁻¹ of zero counts as 15. The modes are the whole cell's, at the lower cutoff. Structures and charges are r²SCAN's. In, Ga and Zn count as bonded to O within 2.65, 2.35 and 2.5 Å, and to H within 2.45, 2.2 and 2.25. A bond to O is broken or made if it passes that by 0.15 Å on both sides. Coordinates are in Å from the O, the vacant site, the H or the middle of two H.", "film's_making": "The film is modelled by 8 cubic, periodic and stoichiometric cells of 180 atoms, with no surface and no hydrogen of their own. A learned potential cooled each from a melt, at 10 K/ps from 1,900 to 700 K, at no pressure. r²SCAN relaxed the cells to zero pressure, though a cube keeps a shear stress of about 1 GPa, and aged them: it put a vacancy (neutral, and +2) or a proton at each O, or a hydride beside each metal atom, relaxed, undid that and relaxed again, and kept any form that was over 0.04 eV lower with no O–O or metal–metal bond. A wider search can still find lower ones. A sputtered or ALD film isn't made so, and its structure may differ.", "known_errors": "At 34 sites r²SCAN's search was repeated with twice the effort and another seed. Of their 50 lowest barriers, 37 stayed within 0.05 eV. The rest moved by a median of 24%, and three several-fold, mostly as the defect began in another form. At the full cutoff and with opposite finite differences, 12 hops' r²SCAN prefactors moved by 0.08 of a decade (root mean square; 20%), but the harmonic approximation itself wasn't tested. Converged again in cells eight times as large, in r²SCAN at the lower cutoff, 61 barriers moved by 0.10 eV (root mean square; 12% of their mean), and most where the defect rearranges the film widely. Nine more had saddles whose filled level lay over r²SCAN's conduction edge or within 0.3 eV of it, and at least four of those ionised. Even with their electrons kept at the defect, the nine fell by 25% on average (17% in HSE06 at those structures), and two by over 75%. At the same structures, 31 r²SCAN barriers differed in VASP by 0.05 eV (root mean square; 6%). Against the RPA at the same structures, 36 barriers of defects with H were on average 12% lower in r²SCAN, and 7 to 8% in HSE06 and DD-PBE0, while HISS's scattered by 12%. For 24 of bare vacancies, the root mean square difference was 5% in HSE06 and DD-PBE0, 10% in r²SCAN and 14% in HISS.", "lab_check": "We found no measured barrier or rate that is known to be this defect's, so these values are unchecked. Models of films' anneals and transistors' drift that were built on like calculations have missed their tests against measurements.", "cell": {"atoms": "In36 Ga36 O108", "side_Å": 13.21, "film's_density_g/cm³": 6.02}, "site": "cell 2, site 133 (InGa2), an O that was chosen at random, apart from its cell's others", "charges": [{"charge": "+1", "start": {"vacant_O_site_in_the_perfect_film,_which_isn't_the_chosen_one": {"its_metals_(and_how_many_O_each_has)": "Ga at 1.90 Å (5 O), Ga at 2.04 Å (5 O), In at 2.12 Å (5 O), In at 2.39 Å (6 O)", "Bader_charge_e": -1.31, "electron's_potential_energy_over_the_mean_at_O_eV": -0.15}, "hydrogen_is": "H on metal", "hydrogen": [{"nearest_O_Å": 2.392, "its_metals": "Ga at 1.56 Å (3 O), Ga at 2.08 Å (4 O)", "Bader_charge_e": -0.43}]}, "search": "118 relaxations at neighbouring places, 66 NEBs and 68 saddles", "ionising": "It can give electrons to the conduction band, as it becomes a hydroxyl. In r²SCAN the lowest such way found has its top 1.07 eV over the start. That is only an upper bound, and has no rate, since the band lies well over its true edge at this k-point.", "hops": [{"hop": "H moves among the metals", "saddles_on_the_way": 1, "H_moves_Å": [2.47], "film's_change": {"furthest_move": "O by 0.89 Å", "move_over_0.5_Å": "2 O", "bonds_broken": "1 In–O", "bonds_made": "1 In–O and 3 Ga–O"}, "saddle": {"its_unstable_mode_moves_most": "H", "hydrogen": [{"nearest_O_Å": 2.39, "its_metals": "Ga at 1.69 Å (4 O), In at 2.40 Å (4 O)", "Bader_charge_e": -0.49}], "atoms_within_3.5_Å_of_the_moving_H_xyz": "H 0.00 0.00 0.00; Ga 0.75 1.40 0.56; O 2.26 0.73 -0.29; In 1.62 -0.73 -1.62; Ga 0.09 -0.93 2.25; O -0.27 -2.39 1.00; O -0.83 2.44 0.35; O -2.60 -0.30 -0.24; O 0.48 0.98 2.41; O -0.21 -0.96 -2.56; Ga -2.35 1.51 -0.24; O 1.85 -1.34 1.83; In -2.21 -1.44 -1.94", "imaginary_wavenumber_cm⁻¹": 144}, "end": {"hydrogen_is": "H on metal", "hydrogen": [{"nearest_O_Å": 2.397, "its_metals": "Ga at 1.71 Å (4 O), In at 1.95 Å (4 O)", "Bader_charge_e": -0.46}]}, "end_over_the_start_eV": {"r²SCAN": 0.27, "HSE06": 0.32, "DD-PBE0": 0.35, "HISS": 0.53, "HSE06, relaxed": 0.3}, "barrier_eV": {"r²SCAN": 0.69, "HSE06": 0.74, "DD-PBE0": 0.77, "HISS": 0.94, "HSE06, relaxed": 0.72}, "barrier's_range_across_methods": {"eV": 0.25, "percent_of_their_mean": 33}, "zero-point_change_eV": -0.05, "rates": {"100 °C": {"prefactor_THz": 17.0, "log10_of_the_rate_per_second": {"r²SCAN": 3.9, "HSE06": 3.2, "DD-PBE0": 2.8, "HISS": 0.5, "HSE06, relaxed": 3.5}, "range_in_decades": 3.4, "H's_rate_over_D's": 1.3}, "250 °C": {"prefactor_THz": 12.0, "log10_of_the_rate_per_second": {"r²SCAN": 6.4, "HSE06": 5.9, "DD-PBE0": 5.6, "HISS": 4.0, "HSE06, relaxed": 6.1}, "range_in_decades": 2.4, "H's_rate_over_D's": 1.2}, "400 °C": {"prefactor_THz": 9.9, "log10_of_the_rate_per_second": {"r²SCAN": 7.8, "HSE06": 7.4, "DD-PBE0": 7.2, "HISS": 5.9, "HSE06, relaxed": 7.6}, "range_in_decades": 1.9, "H's_rate_over_D's": 1.2}}}, {"hop": "the O about the H rearrange", "saddles_on_the_way": 4, "at_the_highest": "a rearrangement on the way", "H_moves_Å": [1.48], "film's_change": {"furthest_move": "O by 2.70 Å", "move_over_0.5_Å": "9 O, 2 Ga and 1 In", "bonds_broken": "7 In–O and 1 Ga–O", "bonds_made": "5 In–O and 6 Ga–O"}, "saddle": {"its_unstable_mode_moves_most": "In", "hydrogen": [{"nearest_O_Å": 2.43, "its_metals": "Ga at 1.61 Å (3 O), In at 1.98 Å (5 O)", "Bader_charge_e": -0.46}], "moving_O's_metals": "In at 2.01 Å (4 O), In at 2.05 Å (5 O), In at 2.07 Å (6 O)", "atoms_within_3.5_Å_of_the_moving_O_xyz": "O 0.00 0.00 0.00; In -1.51 -1.25 0.47; In 1.99 0.23 -0.46; In -0.90 1.66 -0.85; O -1.44 -0.36 2.35; O 1.22 2.11 -1.35; O -0.46 0.36 -2.82; O 0.19 -2.69 -1.39; O -1.67 2.37 0.96; Ga 0.15 -1.44 -2.80; O 1.99 -0.50 -2.49; O -2.82 0.66 -1.54; O 2.88 -1.73 -0.28; Ga 0.12 -0.59 3.32; O 1.85 -0.32 2.86; O -1.00 -3.11 1.14", "imaginary_wavenumber_cm⁻¹": 36}, "end": {"hydrogen_is": "H on metal", "hydrogen": [{"nearest_O_Å": 2.458, "its_metals": "Ga at 1.62 Å (3 O), In at 2.00 Å (5 O)", "Bader_charge_e": -0.47}]}, "end_over_the_start_eV": {"r²SCAN": 0.76, "HSE06": 0.89, "DD-PBE0": 0.96, "HISS": 1.3, "HSE06, relaxed": 0.89}, "barrier_eV": {"r²SCAN": 0.95, "HSE06": 0.87, "DD-PBE0": 0.87, "HISS": 0.89}, "barrier's_range_across_methods": {"eV": 0.08, "percent_of_their_mean": 9}, "zero-point_change_eV": 0.01, "other_saddles_that_slow_it": [{"over_r²SCAN's_highest_eV": {"r²SCAN": -0.03, "HSE06": 0.1, "DD-PBE0": 0.13, "HISS": 0.32}, "imaginary_wavenumber_cm⁻¹": 73, "zero-point_change_eV": -0.04, "prefactor_THz": {"100 °C": 9.6, "250 °C": 7.4, "400 °C": 6.5}}], "rates": {"100 °C": {"prefactor_THz": 4.2, "log10_of_the_rate_per_second": {"r²SCAN": -0.2, "HSE06": -0.1, "DD-PBE0": -0.6, "HISS": -3.4}, "range_in_decades": 3.3, "H's_rate_over_D's": 1.1}, "250 °C": {"prefactor_THz": 4.4, "log10_of_the_rate_per_second": {"r²SCAN": 3.4, "HSE06": 3.5, "DD-PBE0": 3.1, "HISS": 1.2}, "range_in_decades": 2.3, "H's_rate_over_D's": 1.1}, "400 °C": {"prefactor_THz": 4.4, "log10_of_the_rate_per_second": {"r²SCAN": 5.4, "HSE06": 5.5, "DD-PBE0": 5.2, "HISS": 3.7}, "range_in_decades": 1.7, "H's_rate_over_D's": 1.0}}, "notes": ["At the saddle, a run in relaxed HSE06 failed.", "In DD-PBE0 and HISS there is little or no barrier back, so the end wouldn't last.", "Its rates, and H's over D's (in r²SCAN), count the other saddle given too, while the barrier and the prefactor beside them are those of r²SCAN's highest alone. A height over it is from single points at both saddles, as the search left them, with spin tested only at a narrow gap."]}, {"hop": "from H on metal to a hydroxyl", "saddles_on_the_way": 3, "H_moves_Å": [0.7], "film's_change": {"furthest_move": "In by 1.49 Å", "move_over_0.5_Å": "1 In and 8 O", "bonds_broken": "3 In–O and 1 Ga–O", "bonds_made": "1 Ga–O"}, "saddle": {"its_unstable_mode_moves_most": "H", "hydrogen": [{"nearest_O_Å": 1.353, "next_O_Å": 2.54, "between_those_O_Å": 2.68, "nearest_O's_metals": "Ga at 1.83 Å (4 O), Ga at 1.90 Å (5 O)", "its_metals": "Ga at 1.77 Å (3 O), In at 2.33 Å (5 O)", "Bader_charge_e": 0.0}], "atoms_within_3.5_Å_of_the_moving_H_xyz": "H 0.00 0.00 0.00; O -0.05 1.12 -0.76; Ga 0.61 -1.52 0.66; Ga 1.74 1.33 -0.48; In -1.27 0.42 1.91; Ga -1.70 0.79 -1.64; O -2.46 0.54 0.26; O 2.47 0.71 1.07; O -2.03 -1.02 -1.78; O -0.21 -1.68 2.40; O 2.46 -1.88 0.43; O 0.39 -3.07 -0.46; O 2.76 0.43 -1.75", "imaginary_wavenumber_cm⁻¹": 1065}, "end": {"hydrogen_is": "a hydroxyl", "hydrogen": [{"nearest_O_Å": 0.982, "next_O_Å": 2.5, "between_those_O_Å": 2.75, "nearest_O's_metals": "Ga at 1.88 Å (4 O), Ga at 2.03 Å (5 O)", "Bader_charge_e": 0.52}], "trapped_electrons": {"of_the_highest_filled_level": "Ga with 3 O has 16% (and gains 0.63 e), In with 3 O has 15% (and gains 0.54 e)", "closest_of_those_metals": "Ga–In at 2.81 Å, against 3.68 in the perfect film"}}, "end_over_the_start_eV": {"r²SCAN": 0.68, "HSE06": 0.49, "DD-PBE0": 0.51, "HISS": 0.59, "HSE06, relaxed": 0.51}, "barrier_eV": {"r²SCAN": 1.15, "HSE06": 1.09, "DD-PBE0": 1.11, "HISS": 1.22, "HSE06, relaxed": 1.1}, "barrier's_range_across_methods": {"eV": 0.13, "percent_of_their_mean": 11}, "zero-point_change_eV": -0.06, "rates": {"100 °C": {"prefactor_THz": 15.0, "log10_of_the_rate_per_second": {"r²SCAN": -2.3, "HSE06": -1.5, "DD-PBE0": -1.9, "HISS": -3.2, "HSE06, relaxed": -1.7}, "range_in_decades": 1.7, "H's_rate_over_D's": 3.4}, "250 °C": {"prefactor_THz": 6.2, "log10_of_the_rate_per_second": {"r²SCAN": 1.7, "HSE06": 2.3, "DD-PBE0": 2.1, "HISS": 1.1, "HSE06, relaxed": 2.2}, "range_in_decades": 1.2, "H's_rate_over_D's": 2.2}, "400 °C": {"prefactor_THz": 4.3, "log10_of_the_rate_per_second": {"r²SCAN": 4.0, "HSE06": 4.5, "DD-PBE0": 4.3, "HISS": 3.5, "HSE06, relaxed": 4.4}, "range_in_decades": 1.0, "H's_rate_over_D's": 1.8}}}], "notes": ["The search also has a saddle that r²SCAN converged from a structure to which HSE06 had carried a higher one."]}], "note_on_the_runs": "A run of rough relaxations has up to four, with the time of all and the steps of the longest.", "run_times": ["rough r²SCAN relaxations of a search, in our DFT code, 40 runs (180 atoms): 289 to 674 s each on 8 vCPUs (AMD EPYC, Intel Xeon).", "rough r²SCAN bands, with their saddles and descents, in our DFT code, 66 runs (180 atoms): 130 to 2,408 s each on 8 vCPUs (AMD EPYC, Intel Xeon).", "r²SCAN saddle search and single point, in our DFT code, 5 runs (180 atoms): 308 to 511 s each on 8 vCPUs (AMD EPYC, Intel Xeon).", "HSE06 saddle search and single point, in our DFT code, 3 runs (180 atoms): 46 to 89 s each on one H200.", "a rough r²SCAN saddle and its descents, in our DFT code (180 atoms): 1,075 s on 4 vCPUs (AMD EPYC).", "single points in HSE06, DD-PBE0, HISS, with the search for lower states, in our DFT code, 5 runs (180 atoms): 41 to 67 s each on one H200.", "r²SCAN relaxation and single point, in our DFT code, 3 runs (180 atoms): 273 to 414 s each on 8 vCPUs (AMD EPYC).", "HSE06 relaxation and single point, in our DFT code, 3 runs (180 atoms): 23 to 26 s each on one H200.", "the whole cell's rough r²SCAN force constants, by finite differences, in our DFT code, 3 runs (180 atoms): 211 to 250 s each on one H200.", "single points in HSE06, DD-PBE0, HISS, with the search for lower states, in our DFT code (180 atoms): 40 s on one H100.", "the whole cell's rough r²SCAN force constants, by finite differences, in our DFT code, 3 runs (180 atoms): 236 to 260 s each on one H100.", "single points in r²SCAN, HSE06, DD-PBE0, HISS, with the search for lower states, in our DFT code, 3 runs (180 atoms): 42 to 56 s each on one H100."]}